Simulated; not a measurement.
{"formula": "ZrNiGe", "space_group": "F-43m", "property": "lattice thermal conductivity", "of": {"temperature_K": 300}, "method": {"name": "the phonons' Boltzmann equation with three-phonon, four-phonon and isotope scattering, and wave-like tunnelling between branches, on forces from r²SCAN", "program": "The DFT code, phono3py 4.13 and FourPhonon 1.3, with our own scripts for the force constants", "known_error": "In our test of r²SCAN near 300 K on 44 crystals that are bonded in three dimensions, it lay typically 13% above single crystals' measured values and 50% above polycrystals', and one in ten was off by a factor of 2."}, "notes": ["The conductivity is a mean over directions, for the perfect lattice as it is at 0 K, whether or not that survives to this temperature.", "The force constants were fitted to the forces in 78 randomly displaced supercells, with Born charges found by perturbation theory with r²SCAN.", "The strongest bonds set the cubic forces' share, which says little of a loosely held atom.", "The carriers' medians are weighted by the heat that each mode carries, and that of the free path needn't be the product of the other two. These medians follow whichever modes still carry the heat, so more scattering can raise them.", "Branches are counted from the lowest at each wavevector.", "The phonons' mesh has 4,913 wavevectors, and a listed mode's share of the heat is that of all its equivalent wavevectors together. The modes nearest Γ also stand for the longer waves that the mesh misses, so their shares, and those of the lowest frequencies, depend on the mesh.", "The grains' walls are taken to scatter every phonon.", "The crystal is taken as perfectly ordered, and any mixing of its elements on one kind of site, as in a solid solution, would usually lower the conductivity, and greatly if their masses differ widely.", "Wavevectors q are in the reciprocal axes of the conventional cell.", "The remaining notes are on the crystal's structure and ground state.", "In an intermetallic compound, boride, carbide or silicide of a transition metal, the gap in r²SCAN can be too wide as well as too narrow."], "values": {"conductivity_W_per_m_K": 20, "isotopically_pure_conductivity_W_per_m_K": 24, "conductivity_in_100_nm_grains_W_per_m_K": 13, "frequency_below_which_heat_is_carried_in_100_nm_grains_cm-1": {"50%": 132, "90%": 208}, "percent_of_heat_by_the_lowest_three_branches_in_100_nm_grains": 79, "lattice_thermal_diffusivity_mm2_per_s": 8.8, "isochoric_heat_capacity_MJ_per_m3_K": 2.29, "heat_carriers": {"median_free_path_nm": 46, "median_speed_km_per_s": 3.1, "median_lifetime_ps": 13, "percent_of_heat_capacity_that_carries_half_the_heat": 3.3}, "frequency_below_which_heat_is_carried_cm-1": {"50%": 113, "90%": 198}, "percent_of_heat_by_frequency_cm-1": {"0 to 25": 5, "25 to 50": 13, "50 to 75": 12, "75 to 100": 14, "100 to 125": 12, "125 to 150": 11, "150 to 175": 16, "175 to 200": 8, "200 to 225": 7, "over 225": 2}, "percent_of_heat_by_branch": {"1": 19, "2": 22, "3": 44, "4": 4, "5": 3, "6": 6, "7 to 9": 2}, "modes_that_carry_the_most_heat": [{"branch": 3, "at": "q = (1/17, 1/17, 1/17)", "equivalent_wavevectors": 8, "frequency_cm-1": 35, "speed_km_per_s": 6.0, "lifetime_ps": 100, "percent_of_heat": 4.4}, {"branch": 3, "at": "q = (3/17, 1/17, 1/17)", "equivalent_wavevectors": 24, "frequency_cm-1": 66, "speed_km_per_s": 5.7, "lifetime_ps": 27, "percent_of_heat": 2.3}, {"branch": 3, "at": "q = (2/17, 0, 0)", "equivalent_wavevectors": 6, "frequency_cm-1": 40, "speed_km_per_s": 5.9, "lifetime_ps": 62, "percent_of_heat": 1.8}, {"branch": 1, "at": "q = (1/17, 1/17, 1/17)", "equivalent_wavevectors": 8, "frequency_cm-1": 20, "speed_km_per_s": 3.4, "lifetime_ps": 120, "percent_of_heat": 1.6}, {"branch": 2, "at": "q = (1/17, 1/17, 1/17)", "equivalent_wavevectors": 8, "frequency_cm-1": 20, "speed_km_per_s": 3.4, "lifetime_ps": 120, "percent_of_heat": 1.6}, {"branch": 3, "at": "q = (2/17, 2/17, 0)", "equivalent_wavevectors": 12, "frequency_cm-1": 56, "speed_km_per_s": 5.8, "lifetime_ps": 34, "percent_of_heat": 1.6}, {"branch": 3, "at": "q = (3/17, 3/17, 1/17)", "equivalent_wavevectors": 24, "frequency_cm-1": 86, "speed_km_per_s": 5.5, "lifetime_ps": 20, "percent_of_heat": 1.5}, {"branch": 3, "at": "q = (4/17, 2/17, 0)", "equivalent_wavevectors": 24, "frequency_cm-1": 88, "speed_km_per_s": 5.5, "lifetime_ps": 20, "percent_of_heat": 1.5}], "heat_capacity_weighted_anharmonic_linewidth_percent_of_frequency": 0.43, "cubic_forces_at_classical_thermal_displacements_percent_of_harmonic": 12, "four_phonon_percent_of_heat_carrying_phonons_scattering": 6, "tunnelling_percent_of_conductivity": 0}, "structure": {"cell": {"a": 5.856}, "sites": [["Zr", "4a", 0, 0, 0], ["Ni", "4c", 0.25, 0.25, 0.25], ["Ge", "4b", 0.5, 0.5, 0.5]], "relaxed_in": "r²SCAN", "starting_structure": "a guess, made by putting other elements into another crystal's structure, and relaxing or resizing it with learned potentials"}, "ground_state": {"method": "r²SCAN", "program": "dft", "energy_above_hull_meV_per_atom": 0, "magnetic_order": "none"}, "notes_on_the_results": {"notes": ["The conductivity would be 7% higher without four-phonon scattering, and 5% lower in the relaxation-time approximation.", "Our own correction for the longest sound waves, which phono3py's mesh samples poorly, gives 6% of the conductivity.", "By the fitted force constants, the lowest optical mode at Γ is 215 cm⁻¹, with 67% of its kinetic energy on Ge, 17% on Zr and 16% on Ni; and the lowest mode of the waves that double the cell, at L, is 129 cm⁻¹, moving the atoms mostly across the wavevector, with 46% of its kinetic energy on Zr, 41% on Ni and 13% on Ge. A mode can be low because its atoms are heavy, so these shares needn't show which atom is held most loosely.", "A separate calculation of its harmonic spectrum, by frozen waves, found no imaginary mode at its own wavevectors."]}, "run_times": {"this_property": ["Drawing of randomly displaced supercells: 1 s on 4 vCPUs (AMD EPYC).", "r²SCAN single point, 78 runs: from 12 s (18 atoms, 3×3×3 k-mesh) to 38 s (30 atoms, 18 k-points) on 4 vCPUs, summing to 30 min.", "r²SCAN single point, 4 runs (30 atoms): from 17 s (36 k-points) to 27 s (48 k-points) on 16 vCPUs (AMD EPYC), summing to 83 s.", "r²SCAN DFPT permittivity and Born charges with their ground state (3 atoms, 432 k-points, further k-points of its own for the field's response): 10 s on 4 vCPUs (AMD EPYC).", "phono3py and FourPhonon, phonon Boltzmann transport with three-phonon scattering and randomly sampled four-phonon processes, after a fit of force constants to given forces (3 atoms, 4,913 three-phonon q-points): 1.7 min on 16 vCPUs (AMD EPYC).", "Together these used 2.9 vCPU-hours."]}}